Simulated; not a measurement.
{"series": "Selective deposition: Ru(chd)(CO)₃ [tricarbonyl(1,3-cyclohexadiene)ruthenium] on a layer of pyridine on each surface", "what_changes": "the surface", "about": "These values are gathered from the members' own records, and the series may have further members that aren't given here. A pair of members is compared in the methods that have both. The methods disagree on it if two put it in opposite orders, each by more than any stated margin, and it's otherwise too close to tell if one is within that margin. Signs are counted likewise. A percentage is null where the mean size is within the margin. Agreement between methods doesn't show that they're right.", "quantities": [{"quantity": "the whole precursor's adsorption energy on the full layer, in eV", "methods_and_checks": ["Plane-wave PAW DFT on slabs in the DFT code. Learned potentials proposed the structures, r²SCAN+rVV10 converged them, and any other method is a single point on those. Energies have no zero-point terms. Each member has the fastest of its searched reactions, by transition-state theory at 250 °C and 10 Pa, so the sort can change along the series. A product can fall back until its by-product leaves, or until a further step uses it up, which is assumed to take a second. An H atom that splits off an arriving molecule on a metal is assumed not to return. The layer is one packing in a small periodic cell, on an ideal slab, and a missing molecule repeats in every cell. A real layer has a range of gaps, and boundaries and dirt, and can spread aside to make room. A co-reactant can also change it, as by hydrolysing a silane's remaining ligands. So these numbers don't say whether a real film grows. No barrier in a layer has been checked against a measurement. Forty cases on layers were searched again, from another seed and with twice the effort. In r²SCAN+rVV10, 76 bound states moved by 0.06 eV on average (5% of the binding), and three were lower by 0.2 to 0.9 eV. 126 reactions' tops moved by 0.15 eV (13% of their mean distance from the gas's level): 12 were lower by 0.2 to 1.3 eV, and 14 higher by 0.2 to 1.0. So the fastest rate at 250 °C moved over a hundredfold on 17 of 75 faces. Both searches share their potentials and their rules for sites, and can miss the same path. These are calculated steps on ideal slabs, and no forecast of whether or where a film grows, even where the methods agree. A rule that we built on such steps called 22 of 50 published cases of selective deposition rightly (44%), where always saying “no selectivity” gets 25."], "members": [{"member": "bare TiN(100)", "r²SCAN+rVV10": -0.54, "rev-vdW-DF2": -0.46, "optB88-vdW": -0.67}]}, {"quantity": "the energy of the fastest reaction's top on the full layer, from the reactants, in eV"}, {"quantity": "the whole precursor's adsorption energy on the layer with one molecule missing, in eV", "methods_and_checks": ["Plane-wave PAW DFT on slabs in the DFT code. Learned potentials proposed the structures, r²SCAN+rVV10 converged them, and any other method is a single point on those. Energies have no zero-point terms. Each member has the fastest of its searched reactions, by transition-state theory at 250 °C and 10 Pa, so the sort can change along the series. A product can fall back until its by-product leaves, or until a further step uses it up, which is assumed to take a second. An H atom that splits off an arriving molecule on a metal is assumed not to return. The layer is one packing in a small periodic cell, on an ideal slab, and a missing molecule repeats in every cell. A real layer has a range of gaps, and boundaries and dirt, and can spread aside to make room. A co-reactant can also change it, as by hydrolysing a silane's remaining ligands. So these numbers don't say whether a real film grows. No barrier in a layer has been checked against a measurement. Forty cases on layers were searched again, from another seed and with twice the effort. In r²SCAN+rVV10, 76 bound states moved by 0.06 eV on average (5% of the binding), and three were lower by 0.2 to 0.9 eV. 126 reactions' tops moved by 0.15 eV (13% of their mean distance from the gas's level): 12 were lower by 0.2 to 1.3 eV, and 14 higher by 0.2 to 1.0. So the fastest rate at 250 °C moved over a hundredfold on 17 of 75 faces. Both searches share their potentials and their rules for sites, and can miss the same path. These are calculated steps on ideal slabs, and no forecast of whether or where a film grows, even where the methods agree. A rule that we built on such steps called 22 of 50 published cases of selective deposition rightly (44%), where always saying “no selectivity” gets 25."], "members": [{"member": "bare TiN(100)", "r²SCAN+rVV10": -0.57, "rev-vdW-DF2": -0.33, "optB88-vdW": -0.67}]}, {"quantity": "the energy of the fastest reaction's top on the layer with one molecule missing, from the reactants, in eV"}]}